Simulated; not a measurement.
{"material": "Imma Zn₂SnO₄(001) [spinel (100)] on I-42d CuInSe₂(101)", "family": "junctions of semiconductors and insulators", "design": {"substrate": "CuInSe2", "film": "Zn2SnO4", "fit": 1}, "method": "One abrupt interface between two stoichiometric slabs in vacuum, at 0 K, with the film strained to the substrate. Indices are on the axes of each space group's standard setting. Each crystal was relaxed beforehand in r²SCAN+rVV10 in VASP. The learned potential PET-MAD ranked its faces and endings, and with D3 chose the arrangement, and but for magnetic metals and some other magnets set the film's thinning and inner displacements and each slab's far face, which DFT holds as they are. r²SCAN+rVV10 in our DFT code (PAW, 480 eV, dipole correction) relaxed up to 6 Å on each side of the interface, and the same atoms of each slab alone, for up to three pairs of endings. The values are those of the pair with the highest work of separation less the cost of its two cuts, which is the potential's less what the bare slabs gain in DFT. Band edges are those of the unstrained bulk crystals in HSE06, plus any spin–orbit shift from r²SCAN in VASP, lined up by the atoms' potentials in each slab's middle, and followed to the interface along any field there.", "check_against_measurements": {"summary": "The valence offsets were compared with published measurements on 103 pairs, whatever face was measured, and the conduction offsets on 40, many of them derived from measured gaps. They were 0.91 and 0.93 eV off (root mean square). Half of the valence offsets were within 0.38 eV, but 19 missed by over 1 eV, and the worst by 3.9 eV. Sorted afterwards, those with a face that is said to be made neutral by a partly filled plane, or with a warning of a field, did no better than predicting no change, and those with a gap of over 6 eV were about 1.2 eV off. The work and the dipole are unchecked. About a fifth of the library was added after this comparison: most of its magnets, ordered alloys and semimetals, every crystal of over 24 atoms, and those with Pr, Nd or a noble gas.", "properties": {"valence offset": {"bar": "missed, with a mean error in a change of 0.92 eV, against a bar of 0.35 and 1.76 for predicting no change", "least_change_taken_as_resolved": "0.95 eV"}, "conduction offset": {"bar": "missed, with a mean error in a change of 0.70 eV, against a bar of 0.35 and 1.42 for predicting no change", "least_change_taken_as_resolved": "0.95 eV"}}}, "known_limit": "Our DFT code often warns that a k-mesh, which is shifted off Γ, lacks the crystal's symmetry. For 107 bulk crystals with that warning, the HSE06 gaps were within 0.1 eV of VASP's. Its effect on the slabs is untested.", "warnings": ["Zn₂SnO₄ is a small ordered cell, which stands for a crystal whose mixed atoms are usually disordered. Its gap and band edges may differ from a random one's by a few tenths of an eV.", "Nothing tests how far the two crystals would react in time, or whether this interface could be grown. Other faces, endings or oxygen contents can give very different values."], "caution": "Some of these results are doubtful; see the notes after them.", "substrate": {"formula": "CuInSe2", "space_group": "I-42d", "lattice_lengths_A": [5.786, 5.786, 11.613], "face": "(101)", "cells_in_the_ending": 1, "outer_planes_before_relaxing": "Cu, Se at 0.6 Å, Cu at 1.3 Å, Se at 1.8 Å", "on_the_relaxed_bare_face": "each element's outermost atom lies at a depth of 0.0 Å for Se, 0.7 Å for Cu and 2.2 Å for In", "hse06_gap_eV": 0.74, "r2scan_rvv10_gap_without_spin_orbit_coupling_eV": 0.03, "spin_orbit_coupling_included": true, "bare_ionisation_energy_eV": 5.58, "bare_electron_affinity_eV": 4.84}, "film": {"formula": "Zn2SnO4", "space_group": "Imma", "lattice_lengths_A": [5.984, 6.236, 8.66], "face": "(001)", "cells_in_the_ending": 1, "outer_planes_before_relaxing": "Zn, Zn₂O₄ at 0.9 Å, Zn at 1.9 Å", "on_the_relaxed_bare_face": "each element's outermost atom lies at a depth of 0.0 Å for O, 0.1 Å for Zn and 2.6 Å for Sn", "note": "The lattice lengths are the unstrained crystal's, and the bare levels the strained film's.", "hse06_gap_eV": 2.82, "r2scan_rvv10_gap_without_spin_orbit_coupling_eV": 1.53, "spin_orbit_coupling_included": true, "bare_ionisation_energy_eV": 6.97, "bare_electron_affinity_eV": 4.16}, "fit": "2 cells of Zn₂SnO₄(001) on 2 of CuInSe₂(101), with [100] along [010], in 75.1 Å² and 248 atoms; the film is strained by +4.0% and −3.3% in the plane and −0.5% along its normal", "values": {"valence_offset_eV": -1.76, "conduction_offset_eV": 0.32, "work_of_separation_J_per_m2": 0.75, "shortest_distance_across_A": 1.95, "interface_dipole_eV": -0.37, "alignment": "straddling (type I), with the lower conduction edge in CuInSe₂ and the higher valence edge in CuInSe₂"}, "standard_errors": {}, "definitions": {"valence_offset_eV": "The film's valence edge less the substrate's.", "conduction_offset_eV": "The film's conduction edge less the substrate's.", "work_of_separation_J_per_m2": "The energy to part the interface into two relaxed slabs, with the film still strained.", "shortest_distance_across_A": "The shortest distance between an atom of the substrate and one of the film.", "interface_dipole_eV": "How far joining raises the film's levels against the substrate's, from where a common vacuum level puts them."}, "search": ["the learned potential PET-MAD, with D3's dispersion, relaxed 32 placings of 4 pairs of endings, and has a work of separation of 0.78 J/m² for this one", "CuInSe₂ ends, before relaxing and in one cell of its face, in Cu, Se at 0.6 Å, Cu at 1.3 Å, Se at 1.8 Å", "Zn₂SnO₄ ends, before relaxing and in one cell of its face, in Zn, Zn₂O₄ at 0.9 Å, Zn at 1.9 Å", "Zn₂SnO₄'s indices are on its ordered cell's axes, and its (001) is the (100) face of its parent spinel"], "other_endings": ["in the same DFT with CuInSe₂ ending in Se, In at 0.8 Å, Se at 1.5 Å, In at 2.1 Å and Zn₂SnO₄ ending in Sn₂O₄, Zn at 1.2 Å, Zn₂O₄ at 2.2 Å, which ranks 0.05 J/m² behind: valence offset −1.87 eV, conduction offset +0.21 eV, dipole −0.83 eV and work of separation 0.76 J/m², with a bare ionisation energy of 5.65 eV for CuInSe₂, a bare ionisation energy of 6.69 eV for Zn₂SnO₄ and O–In nearest across (its joined cell's furthest atom, of Se, moved 0.88 Å)", "in the same DFT with CuInSe₂ ending in Se, In at 0.8 Å, Se at 1.5 Å, In at 2.1 Å, which ranks 0.09 J/m² behind: valence offset −1.53 eV, conduction offset +0.54 eV, dipole −0.21 eV and work of separation 0.66 J/m², with a bare ionisation energy of 5.65 eV for CuInSe₂ and O–In nearest across (its joined cell's furthest atom, of O, moved 1.24 Å; less sure, for a rearranged joined cell and a rearranged bare slab)"], "bonding": "shortest distance across 1.95 Å (O–Cu, the film's atom first); contacts within 1.17 times their covalent radii and 0.7 Å of both atoms' shortest: O–Cu 5.3 per nm² at 1.95–2.19 Å, Zn–Se 2.7 per nm² at 2.27–2.39 Å, Zn–Cu 1.3 per nm² at 2.55 Å", "structure": {"cell_A": [[5.786, 0.0, 0.0], [0.0, 12.975, 0.0], [0.0, 0.0, 64.0]], "symbols": "Se In Se In Se Cu Se Cu Se In Se In Se Cu Se Cu Se In Se In Se Cu Se Cu Se In Se In Se Cu Se Cu Se In Se In Se Cu Se Cu Se In Se In Se Cu Se Cu Se In Se In Se Cu Se Cu Se In Se In Se Cu Se Cu Se In Se In Se Cu Se Cu Se In Se In Se Cu Se Cu O O Sn Sn O O Zn O O Zn Zn O O Zn O O Sn Sn O O Zn O O Zn Zn O O Zn O O Sn Sn O O Zn O O Zn Zn O O Zn O O Sn Sn O O Zn O O Zn Zn O O Zn O O Sn Sn O O Zn O O Zn Zn O O Zn O O Sn Sn O O Zn O O Zn Zn O O Zn O O Sn Sn O O Zn O O Zn Zn O O Zn O O Sn Sn O O Zn O O Zn Zn O O Zn O O Sn Sn O O Zn O O Zn Zn O O Zn O O Sn Sn O O Zn O O Zn Zn O O Zn O O Sn Sn O O Zn O O Zn Zn O O Zn O O Sn Sn O O Zn O O Zn Zn O O Zn", "substrate_atoms": 80, "positions_from_the_learned_potential_A": [[1.39, 5.8, 6.59], [3.33, 1.17, 7.97], [4.6, 3.36, 7.76], [2.92, 5.16, 8.53], [1.32, 0.78, 9.49], [5.64, 2.71, 9.82], [1.29, 4.57, 10.53], [2.91, 0.03, 11.16], [4.33, 1.92, 11.69], [2.89, 3.94, 12.48], [4.51, 5.89, 13.13], [0.0, 1.35, 13.77], [1.45, 3.37, 14.58], [0.0, 5.23, 15.07], [4.16, 0.69, 15.72], [2.89, 2.64, 16.36], [4.34, 4.5, 16.85], [0.0, 0.04, 17.66], [1.62, 1.98, 18.31], [0.0, 3.93, 18.95], [1.45, 5.95, 19.76], [2.89, 1.33, 20.25], [4.16, 3.27, 20.9], [2.89, 5.22, 21.54], [1.45, 0.59, 22.03], [0.0, 2.62, 22.84], [1.62, 4.56, 23.48], [2.89, 0.02, 24.13], [4.34, 2.04, 24.94], [2.89, 3.91, 25.43], [4.16, 5.85, 26.07], [5.71, 1.25, 26.76], [1.43, 3.13, 27.14], [0.04, 5.16, 27.97], [4.62, 0.56, 28.77], [3.03, 2.53, 29.11], [4.41, 4.58, 30.1], [0.67, 12.82, 31.57], [1.57, 2.0, 31.1], [5.78, 3.71, 31.71], [4.28, 12.29, 6.59], [0.44, 7.66, 7.97], [1.71, 9.85, 7.76], [0.02, 11.64, 8.53], [4.21, 7.27, 9.49], [2.75, 9.2, 9.82], [4.19, 11.05, 10.53], [0.02, 6.52, 11.16], [1.43, 8.41, 11.69], [0.0, 10.43, 12.48], [1.62, 12.38, 13.13], [2.89, 7.83, 13.77], [4.34, 9.85, 14.58], [2.89, 11.72, 15.07], [1.27, 7.18, 15.72], [5.79, 9.12, 16.36], [1.45, 10.99, 16.85], [2.89, 6.52, 17.66], [4.51, 8.47, 18.31], [2.89, 10.41, 18.95], [4.34, 12.44, 19.76], [0.0, 7.81, 20.25], [1.27, 9.76, 20.9], [5.79, 11.7, 21.54], [4.34, 7.08, 22.03], [2.89, 9.1, 22.84], [4.51, 11.05, 23.48], [0.0, 6.51, 24.13], [1.45, 8.53, 24.94], [0.0, 10.39, 25.43], [1.27, 12.34, 26.07], [2.9, 7.8, 26.74], [4.29, 9.71, 27.19], [2.87, 11.75, 28.07], [1.53, 7.17, 28.62], [5.7, 9.15, 29.3], [1.37, 11.11, 30.19], [3.26, 6.59, 30.12], [3.82, 8.67, 31.04], [2.06, 9.82, 32.19], [4.94, 11.62, 57.41], [1.76, 11.62, 57.4], [0.45, 3.51, 57.22], [0.45, 0.26, 57.22], [1.75, 1.88, 57.34], [4.94, 1.88, 57.34], [3.35, 11.61, 56.18], [0.45, 3.41, 55.22], [0.45, 0.36, 55.22], [1.92, 1.88, 55.21], [4.76, 1.88, 55.22], [3.34, 0.35, 55.1], [3.34, 3.42, 55.1], [0.46, 11.62, 54.25], [2.0, 1.88, 53.07], [4.7, 1.89, 53.07], [3.35, 0.26, 53.06], [3.35, 3.51, 53.06], [4.69, 11.62, 53.02], [2.0, 11.61, 53.01], [0.46, 1.89, 51.8], [3.35, 0.16, 51.03], [3.35, 10.1, 51.03], [4.8, 11.62, 50.9], [1.9, 11.62, 50.9], [0.46, 10.1, 50.78], [0.45, 0.16, 50.78], [3.35, 1.89, 50.01], [4.89, 11.62, 48.76], [1.81, 11.62, 48.76], [0.46, 3.51, 48.75], [0.46, 0.26, 48.75], [1.81, 1.89, 48.74], [4.89, 1.89, 48.74], [3.35, 11.62, 47.49], [0.46, 3.41, 46.72], [0.46, 0.37, 46.72], [1.9, 1.88, 46.59], [4.8, 1.89, 46.59], [3.35, 0.37, 46.47], [3.35, 3.41, 46.47], [0.46, 11.62, 45.7], [1.99, 1.89, 44.45], [4.7, 1.89, 44.45], [3.35, 0.26, 44.44], [3.35, 3.51, 44.44], [4.7, 11.62, 44.43], [1.99, 11.62, 44.43], [0.46, 1.89, 43.18], [3.35, 0.16, 42.41], [3.35, 10.1, 42.41], [4.8, 11.62, 42.29], [1.9, 11.62, 42.29], [0.46, 10.1, 42.16], [0.45, 0.16, 42.16], [3.35, 1.89, 41.39], [4.89, 11.62, 40.14], [1.81, 11.62, 40.14], [0.46, 3.51, 40.13], [0.46, 0.26, 40.13], [1.81, 1.89, 40.12], [4.89, 1.89, 40.12], [3.35, 11.62, 38.87], [0.44, 3.4, 38.1], [0.44, 0.37, 38.11], [1.88, 1.86, 37.99], [4.78, 1.89, 38.01], [3.35, 0.38, 37.88], [3.31, 3.39, 37.89], [0.45, 11.61, 37.14], [1.95, 1.86, 35.82], [4.67, 1.9, 35.84], [3.37, 0.26, 35.86], [3.27, 3.49, 35.88], [4.73, 11.63, 35.83], [2.0, 11.64, 35.89], [0.38, 1.82, 34.52], [3.28, 0.21, 33.82], [3.35, 10.35, 33.78], [4.89, 11.53, 33.65], [1.77, 11.75, 33.85], [0.57, 10.08, 33.47], [0.32, 0.11, 33.46], [2.98, 1.9, 33.02], [4.94, 5.13, 57.41], [1.76, 5.13, 57.4], [0.45, 10.0, 57.22], [0.45, 6.75, 57.22], [1.75, 8.37, 57.34], [4.94, 8.37, 57.34], [3.35, 5.13, 56.18], [0.45, 9.9, 55.22], [0.45, 6.85, 55.22], [1.92, 8.37, 55.21], [4.76, 8.37, 55.22], [3.34, 6.83, 55.1], [3.34, 9.91, 55.1], [0.46, 5.13, 54.25], [2.0, 8.37, 53.07], [4.7, 8.37, 53.07], [3.35, 6.75, 53.06], [3.35, 9.99, 53.06], [4.69, 5.13, 53.02], [2.0, 5.13, 53.01], [0.46, 8.37, 51.8], [3.35, 6.65, 51.03], [3.35, 3.61, 51.03], [4.8, 5.13, 50.9], [1.9, 5.13, 50.9], [0.46, 3.61, 50.78], [0.45, 6.65, 50.78], [3.35, 8.37, 50.01], [4.89, 5.13, 48.76], [1.81, 5.13, 48.76], [0.46, 9.99, 48.75], [0.46, 6.75, 48.75], [1.81, 8.37, 48.74], [4.89, 8.37, 48.74], [3.35, 5.13, 47.49], [0.46, 9.89, 46.72], [0.46, 6.85, 46.72], [1.9, 8.37, 46.59], [4.8, 8.37, 46.59], [3.35, 6.85, 46.47], [3.35, 9.89, 46.47], [0.46, 5.13, 45.7], [1.99, 8.37, 44.45], [4.7, 8.37, 44.45], [3.35, 6.75, 44.44], [3.35, 9.99, 44.44], [4.7, 5.13, 44.43], [1.99, 5.13, 44.43], [0.46, 8.37, 43.18], [3.35, 6.65, 42.41], [3.35, 3.61, 42.41], [4.8, 5.13, 42.29], [1.9, 5.13, 42.29], [0.46, 3.61, 42.16], [0.45, 6.65, 42.16], [3.35, 8.37, 41.39], [4.89, 5.13, 40.14], [1.81, 5.13, 40.14], [0.46, 9.99, 40.13], [0.46, 6.75, 40.13], [1.81, 8.37, 40.12], [4.89, 8.37, 40.12], [3.35, 5.13, 38.87], [0.47, 9.88, 38.1], [0.46, 6.87, 38.1], [1.93, 8.38, 37.99], [4.8, 8.38, 37.97], [3.36, 6.86, 37.84], [3.37, 9.9, 37.82], [0.45, 5.13, 37.15], [2.04, 8.36, 35.8], [4.71, 8.37, 35.76], [3.36, 6.74, 35.82], [3.37, 10.0, 35.79], [4.67, 5.08, 35.91], [1.96, 5.14, 35.83], [0.54, 8.43, 34.53], [3.37, 6.4, 33.78], [3.3, 3.61, 33.83], [4.88, 4.95, 33.89], [1.78, 5.15, 33.72], [0.48, 3.61, 33.58], [0.39, 6.63, 33.56], [4.69, 7.34, 32.66]], "relaxed_positions_A": [[1.39, 5.8, 6.59], [3.33, 1.17, 7.97], [4.6, 3.36, 7.76], [2.92, 5.16, 8.53], [1.32, 0.78, 9.49], [5.64, 2.71, 9.82], [1.29, 4.57, 10.53], [2.91, 0.03, 11.16], [4.33, 1.92, 11.69], [2.89, 3.94, 12.48], [4.51, 5.89, 13.13], [0.0, 1.35, 13.77], [1.45, 3.37, 14.58], [0.0, 5.23, 15.07], [4.16, 0.69, 15.72], [2.89, 2.64, 16.36], [4.34, 4.5, 16.85], [0.0, 0.04, 17.66], [1.62, 1.98, 18.31], [0.0, 3.93, 18.95], [1.45, 5.95, 19.76], [2.89, 1.33, 20.25], [4.16, 3.27, 20.9], [2.89, 5.22, 21.54], [1.45, 0.59, 22.03], [0.0, 2.62, 22.84], [1.62, 4.56, 23.48], [2.89, 0.02, 24.13], [4.34, 2.04, 24.94], [2.89, 3.91, 25.43], [4.16, 5.85, 26.07], [5.72, 1.25, 26.75], [1.43, 3.14, 27.15], [0.03, 5.17, 27.97], [4.64, 0.57, 28.77], [3.05, 2.55, 29.09], [4.4, 4.61, 30.12], [0.67, 12.82, 31.59], [1.57, 1.98, 31.08], [5.79, 3.68, 31.71], [4.28, 12.29, 6.59], [0.44, 7.66, 7.97], [1.71, 9.85, 7.76], [0.02, 11.64, 8.53], [4.21, 7.27, 9.49], [2.75, 9.2, 9.82], [4.19, 11.05, 10.53], [0.02, 6.52, 11.16], [1.43, 8.41, 11.69], [0.0, 10.43, 12.48], [1.62, 12.38, 13.13], [2.89, 7.83, 13.77], [4.34, 9.85, 14.58], [2.89, 11.72, 15.07], [1.27, 7.18, 15.72], [5.79, 9.12, 16.36], [1.45, 10.99, 16.85], [2.89, 6.52, 17.66], [4.51, 8.47, 18.31], [2.89, 10.41, 18.95], [4.34, 12.44, 19.76], [0.0, 7.81, 20.25], [1.27, 9.76, 20.9], [5.79, 11.7, 21.54], [4.34, 7.08, 22.03], [2.89, 9.1, 22.84], [4.51, 11.05, 23.48], [0.0, 6.51, 24.13], [1.45, 8.53, 24.94], [0.0, 10.39, 25.43], [1.27, 12.34, 26.07], [2.9, 7.81, 26.72], [4.29, 9.72, 27.19], [2.88, 11.76, 28.07], [1.52, 7.18, 28.61], [5.7, 9.16, 29.31], [1.38, 11.13, 30.19], [3.24, 6.62, 30.12], [3.81, 8.68, 31.06], [1.99, 9.8, 32.17], [4.93, 11.61, 57.41], [1.75, 11.61, 57.41], [0.45, 3.5, 57.22], [0.45, 0.26, 57.22], [1.75, 1.88, 57.34], [4.94, 1.88, 57.34], [3.35, 11.61, 56.18], [0.45, 3.41, 55.22], [0.45, 0.36, 55.22], [1.92, 1.88, 55.22], [4.76, 1.88, 55.22], [3.34, 0.34, 55.1], [3.34, 3.42, 55.1], [0.45, 11.61, 54.25], [2.0, 1.88, 53.07], [4.69, 1.88, 53.07], [3.35, 0.26, 53.06], [3.35, 3.5, 53.06], [4.69, 11.61, 53.02], [2.0, 11.61, 53.02], [0.45, 1.88, 51.8], [3.35, 0.16, 51.03], [3.35, 10.09, 51.03], [4.79, 11.61, 50.9], [1.9, 11.61, 50.9], [0.45, 10.09, 50.78], [0.45, 0.16, 50.78], [3.35, 1.88, 50.01], [4.88, 11.61, 48.76], [1.81, 11.61, 48.76], [0.45, 3.5, 48.75], [0.45, 0.26, 48.75], [1.81, 1.88, 48.74], [4.88, 1.88, 48.74], [3.35, 11.61, 47.49], [0.45, 3.4, 46.72], [0.45, 0.36, 46.72], [1.9, 1.88, 46.6], [4.79, 1.88, 46.6], [3.35, 0.36, 46.47], [3.34, 3.4, 46.47], [0.45, 11.61, 45.7], [1.99, 1.88, 44.45], [4.7, 1.88, 44.45], [3.35, 0.26, 44.44], [3.35, 3.5, 44.44], [4.7, 11.61, 44.43], [1.99, 11.61, 44.43], [0.45, 1.88, 43.18], [3.35, 0.16, 42.41], [3.35, 10.09, 42.41], [4.79, 11.61, 42.29], [1.9, 11.61, 42.29], [0.45, 10.09, 42.16], [0.45, 0.16, 42.16], [3.35, 1.88, 41.39], [4.88, 11.61, 40.14], [1.81, 11.61, 40.14], [0.45, 3.5, 40.13], [0.45, 0.26, 40.13], [1.81, 1.88, 40.12], [4.88, 1.88, 40.12], [3.35, 11.61, 38.87], [0.44, 3.4, 38.11], [0.44, 0.37, 38.12], [1.88, 1.86, 37.99], [4.78, 1.89, 38.0], [3.35, 0.37, 37.88], [3.31, 3.38, 37.9], [0.45, 11.61, 37.13], [1.95, 1.86, 35.83], [4.67, 1.9, 35.85], [3.37, 0.25, 35.86], [3.27, 3.49, 35.88], [4.73, 11.63, 35.85], [2.0, 11.64, 35.89], [0.38, 1.82, 34.53], [3.27, 0.21, 33.83], [3.35, 10.35, 33.8], [4.9, 11.52, 33.65], [1.79, 11.73, 33.83], [0.56, 10.07, 33.5], [0.33, 0.1, 33.49], [2.98, 1.91, 33.01], [4.93, 5.12, 57.41], [1.75, 5.12, 57.41], [0.45, 9.99, 57.22], [0.45, 6.74, 57.22], [1.75, 8.37, 57.34], [4.94, 8.37, 57.34], [3.35, 5.12, 56.18], [0.45, 9.89, 55.22], [0.45, 6.84, 55.22], [1.92, 8.37, 55.22], [4.76, 8.37, 55.22], [3.34, 6.83, 55.1], [3.34, 9.9, 55.1], [0.45, 5.12, 54.25], [2.0, 8.37, 53.07], [4.69, 8.37, 53.07], [3.35, 6.75, 53.06], [3.35, 9.99, 53.06], [4.69, 5.12, 53.02], [2.0, 5.12, 53.02], [0.45, 8.37, 51.8], [3.35, 6.65, 51.03], [3.35, 3.6, 51.03], [4.79, 5.12, 50.9], [1.9, 5.12, 50.9], [0.45, 3.61, 50.78], [0.45, 6.64, 50.78], [3.35, 8.37, 50.01], [4.88, 5.12, 48.76], [1.81, 5.12, 48.76], [0.45, 9.99, 48.75], [0.45, 6.75, 48.75], [1.81, 8.37, 48.74], [4.88, 8.37, 48.74], [3.35, 5.12, 47.49], [0.45, 9.89, 46.72], [0.45, 6.85, 46.72], [1.9, 8.37, 46.6], [4.79, 8.37, 46.6], [3.35, 6.85, 46.47], [3.34, 9.89, 46.47], [0.45, 5.13, 45.7], [1.99, 8.37, 44.45], [4.7, 8.37, 44.45], [3.35, 6.75, 44.44], [3.35, 9.99, 44.44], [4.7, 5.12, 44.43], [1.99, 5.12, 44.43], [0.45, 8.37, 43.18], [3.35, 6.65, 42.41], [3.35, 3.6, 42.41], [4.79, 5.12, 42.29], [1.9, 5.12, 42.29], [0.45, 3.61, 42.16], [0.45, 6.64, 42.16], [3.35, 8.37, 41.39], [4.88, 5.12, 40.14], [1.81, 5.12, 40.14], [0.45, 9.99, 40.13], [0.45, 6.75, 40.13], [1.81, 8.37, 40.12], [4.88, 8.37, 40.12], [3.35, 5.12, 38.87], [0.47, 9.88, 38.11], [0.46, 6.86, 38.11], [1.93, 8.38, 37.98], [4.8, 8.37, 37.96], [3.36, 6.85, 37.85], [3.37, 9.89, 37.83], [0.45, 5.13, 37.14], [2.04, 8.36, 35.81], [4.71, 8.36, 35.78], [3.36, 6.74, 35.82], [3.37, 10.0, 35.79], [4.67, 5.08, 35.91], [1.96, 5.14, 35.85], [0.54, 8.42, 34.55], [3.38, 6.39, 33.79], [3.31, 3.6, 33.85], [4.89, 4.94, 33.87], [1.79, 5.14, 33.71], [0.48, 3.6, 33.59], [0.39, 6.62, 33.57], [4.7, 7.32, 32.65]], "largest_force_eV_per_A": 0.061}, "notes_on_the_results": {"warnings": ["r²SCAN all but closes CuInSe₂'s gap, so its edges are less sure.", "The slab of Zn₂SnO₄ carries a field, by which its levels are put 0.18 eV lower at the interface than in its middle. The values are less sure for that.", "The joined cell has rearranged, moving an atom of Zn in Zn₂SnO₄ by 1.7 Å, and another search could end elsewhere.", "Alone, the slab of CuInSe₂ has rearranged, moving an atom of Cu by 1.2 Å. Its bare levels are that slab's, and the work is measured against it.", "Alone, the slab of Zn₂SnO₄ has rearranged, moving an atom of Zn by 1.5 Å. Its bare levels are that slab's, and the work is measured against it."]}, "run_times": ["structure search with the learned potential PET-MAD and D3 (248 atoms): 567 s on 16 vCPUs (Intel Xeon).", "r²SCAN+rVV10 potentials and edges of a bulk crystal in our DFT code, 2 runs (8 to 14 atoms): 10 s each on 16 vCPUs (AMD EPYC).", "HSE06 band edges of a bulk crystal in our DFT code, 2 runs (8 to 14 atoms): 13 to 15 s each on 16 vCPUs (AMD EPYC).", "r²SCAN+rVV10 relaxation of a slab in our DFT code, 7 runs (80 to 248 atoms): 98 to 1,835 s each on 16 vCPUs (AMD EPYC, Intel Xeon).", "r²SCAN+rVV10 single point of a slab in our DFT code, 7 runs (80 to 248 atoms): 71 to 649 s each on 16 vCPUs (AMD EPYC, Intel Xeon)."]}